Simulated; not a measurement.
{"series": "Vacancies, alone or with a guest, diffusing along the Σ5 (310)[001] symmetric tilt boundary of TiN (rock salt)", "what_changes": "the moving element", "about": "These values are gathered from the members' own records, and the series may have further members that aren't given here. A pair of members is compared in the methods that have both. The methods disagree on it if two put it in opposite orders, each by more than any stated margin, and it's otherwise too close to tell if one is within that margin. Signs are counted likewise. A percentage is null where the mean size is within the margin. Agreement between methods doesn't show that they're right.", "quantities": [{"quantity": "migration barrier in the easiest direction, in eV", "methods_and_checks": [{"for": ["C in place of N, with one N vacancy", "the N vacancy", "O in place of N, with one N vacancy", "F in place of N, with one N vacancy", "Al in place of Ti, with one Ti vacancy", "Si in place of Ti, with one Ti vacancy", "Cl in place of N, with one N vacancy", "the Ti vacancy", "Cu in place of N, with one N vacancy", "Cu in place of Ti, with one Ti vacancy", "Ru in place of Ti, with one Ti vacancy", "W in place of Ti, with one Ti vacancy"], "about": "r²SCAN forms and saddles in the DFT code, from a learned potential's search, with the other methods as single points on those structures, scaled to their own lattices. They're at 0 K, with one defect in a small periodic cell. Each migration barrier counts from the lowest state in its own cell, so a boundary that binds the mover can have a higher one than the crystal and still carry more. A migration barrier leaves out the cost of forming the defect. No antisites were sought. Too few measurements could be compared to pass or fail our migration barriers in conducting compounds. The mean error of r²SCAN was 1.56 eV for 3 loosely measured activation energies of guests in films of TiN (205% of their size, with all of ours too high). Such measurements disagree widely, and a film may have open gaps between its grains."}, {"for": ["Fe in place of Ti, with one Ti vacancy", "Co in place of Ti, with one Ti vacancy"], "about": "r²SCAN forms and saddles in the DFT code, from a learned potential's search, with the other methods as single points on those structures, scaled to their own lattices. They're at 0 K, with one defect in a small periodic cell. Each migration barrier counts from the lowest state in its own cell, so a boundary that binds the mover can have a higher one than the crystal and still carry more. A migration barrier leaves out the cost of forming the defect. No antisites were sought. Too few measurements could be compared to pass or fail our migration barriers in conducting compounds. The mean error of r²SCAN was 1.56 eV for 3 loosely measured activation energies of guests in films of TiN (205% of their size, with all of ours too high). Such measurements disagree widely, and a film may have open gaps between its grains."}], "members": [{"member": "C in place of N, with one N vacancy", "r²SCAN": 3.37, "PBEsol": 3.3, "RPBE": 3.01}, {"member": "the N vacancy", "r²SCAN": 2.51, "PBEsol": 2.41, "RPBE": 2.14}, {"member": "O in place of N, with one N vacancy", "r²SCAN": 2.75, "PBEsol": 2.69, "RPBE": 2.31}, {"member": "F in place of N, with one N vacancy", "r²SCAN": 2.7, "PBEsol": 2.67, "RPBE": 2.39}, {"member": "Al in place of Ti, with one Ti vacancy", "r²SCAN": 2.65, "PBEsol": 2.69, "RPBE": 2.46}, {"member": "Si in place of Ti, with one Ti vacancy", "r²SCAN": 3.1, "PBEsol": 3.09, "RPBE": 2.89}, {"member": "Cl in place of N, with one N vacancy", "r²SCAN": 2.98, "PBEsol": 2.52, "RPBE": 2.55}, {"member": "the Ti vacancy", "r²SCAN": 2.31, "PBEsol": 2.34, "RPBE": 2.11}, {"member": "Fe in place of Ti, with one Ti vacancy", "r²SCAN": 2.93, "PBEsol": 3.15, "RPBE": 2.74}, {"member": "Co in place of Ti, with one Ti vacancy", "r²SCAN": 3.09, "PBEsol": 3.41, "RPBE": 2.76}, {"member": "Cu in place of N, with one N vacancy", "note": "For Cu in place of N, with one N vacancy, at the boundary: at its highest point along [1-30] the two sides have sheared by 0.4 Å, which one defect couldn't do to a wide boundary, so that barrier may depend on the cell's width.", "r²SCAN": 3.57, "PBEsol": 3.61, "RPBE": 3.33}, {"member": "Cu in place of Ti, with one Ti vacancy", "r²SCAN": 3.0, "PBEsol": 3.18, "RPBE": 2.63}, {"member": "Ru in place of Ti, with one Ti vacancy", "r²SCAN": 3.0, "PBEsol": 3.19, "RPBE": 2.83}, {"member": "W in place of Ti, with one Ti vacancy", "r²SCAN": 3.43, "PBEsol": 3.48, "RPBE": 3.03}], "agreement": {"margin": 0.05, "PBEsol against r²SCAN": {"on_each_member's_sign": {"agree": 14, "disagree": 0}, "on_each_pair's_order": {"agree": 74, "disagree": 7, "too_close_to_tell": 10}, "mean_difference": 0.0243, "mean_absolute_difference_as_percent_of_the_mean_size": 4.3, "mean_absolute_difference_in_changes_between_members_as_percent_of_their_mean_size": 48.4}, "RPBE against r²SCAN": {"on_each_member's_sign": {"agree": 14, "disagree": 0}, "on_each_pair's_order": {"agree": 78, "disagree": 3, "too_close_to_tell": 10}, "mean_difference": -0.301, "mean_absolute_difference_as_percent_of_the_mean_size": 10.2, "mean_absolute_difference_in_changes_between_members_as_percent_of_their_mean_size": 27.6}}}, {"quantity": "segregation energy of the lowest state, in eV (negative where it's bound)", "methods_and_checks": [{"for": ["C in place of N, with one N vacancy", "the N vacancy", "O in place of N, with one N vacancy", "F in place of N, with one N vacancy", "Al in place of Ti, with one Ti vacancy", "Si in place of Ti, with one Ti vacancy", "Cl in place of N, with one N vacancy", "the Ti vacancy", "Cu in place of N, with one N vacancy", "Ru in place of Ti, with one Ti vacancy", "W in place of Ti, with one Ti vacancy"], "about": "r²SCAN forms and saddles in the DFT code, from a learned potential's search, with the other methods as single points on those structures, scaled to their own lattices. They're at 0 K, with one defect in a small periodic cell. Each migration barrier counts from the lowest state in its own cell, so a boundary that binds the mover can have a higher one than the crystal and still carry more. A migration barrier leaves out the cost of forming the defect. No antisites were sought. Too few measurements could be compared to pass or fail our migration barriers in conducting compounds. The mean error of r²SCAN was 1.56 eV for 3 loosely measured activation energies of guests in films of TiN (205% of their size, with all of ours too high). Such measurements disagree widely, and a film may have open gaps between its grains."}, {"for": ["Fe in place of Ti, with one Ti vacancy", "Co in place of Ti, with one Ti vacancy"], "about": "r²SCAN forms and saddles in the DFT code, from a learned potential's search, with the other methods as single points on those structures, scaled to their own lattices. They're at 0 K, with one defect in a small periodic cell. Each migration barrier counts from the lowest state in its own cell, so a boundary that binds the mover can have a higher one than the crystal and still carry more. A migration barrier leaves out the cost of forming the defect. No antisites were sought. Too few measurements could be compared to pass or fail our migration barriers in conducting compounds. The mean error of r²SCAN was 1.56 eV for 3 loosely measured activation energies of guests in films of TiN (205% of their size, with all of ours too high). Such measurements disagree widely, and a film may have open gaps between its grains."}, {"for": ["Cu in place of Ti, with one Ti vacancy"], "about": "r²SCAN forms and saddles in the DFT code, from a learned potential's search, with the other methods as single points on those structures, scaled to their own lattices. They're at 0 K, with one defect in a small periodic cell. Each migration barrier counts from the lowest state in its own cell, so a boundary that binds the mover can have a higher one than the crystal and still carry more. A migration barrier leaves out the cost of forming the defect. No antisites were sought. Too few measurements could be compared to pass or fail our migration barriers in conducting compounds. The mean error of r²SCAN was 1.56 eV for 3 loosely measured activation energies of guests in films of TiN (205% of their size, with all of ours too high). Such measurements disagree widely, and a film may have open gaps between its grains. The perfect crystal's energy, from which a segregation energy counts, is corrected to a cell of 432 sites, by r²SCAN's change there, in every method. "}], "members": [{"member": "C in place of N, with one N vacancy", "r²SCAN": -0.51, "PBEsol": -0.47, "RPBE": -0.38}, {"member": "the N vacancy", "r²SCAN": -0.36, "PBEsol": -0.37, "RPBE": -0.3}, {"member": "O in place of N, with one N vacancy", "r²SCAN": -1.0, "PBEsol": -1.04, "RPBE": -0.9}, {"member": "F in place of N, with one N vacancy", "r²SCAN": -1.89, "PBEsol": -1.91, "RPBE": -1.76}, {"member": "Al in place of Ti, with one Ti vacancy", "r²SCAN": -0.21, "PBEsol": -0.24, "RPBE": -0.19}, {"member": "Si in place of Ti, with one Ti vacancy", "r²SCAN": -1.24, "PBEsol": -0.87, "RPBE": -1.15}, {"member": "Cl in place of N, with one N vacancy", "r²SCAN": -3.12, "PBEsol": -3.06, "RPBE": -2.9}, {"member": "the Ti vacancy", "r²SCAN": -0.31, "PBEsol": -0.34, "RPBE": -0.28}, {"member": "Fe in place of Ti, with one Ti vacancy", "r²SCAN": -1.05, "PBEsol": -1.32, "RPBE": -1.12}, {"member": "Co in place of Ti, with one Ti vacancy", "r²SCAN": -0.98, "PBEsol": -1.7, "RPBE": -1.37}, {"member": "Cu in place of N, with one N vacancy", "note": "For Cu in place of N, with one N vacancy, at the boundary: at its highest point along [1-30] the two sides have sheared by 0.4 Å, which one defect couldn't do to a wide boundary, so that barrier may depend on the cell's width.", "r²SCAN": -4.41, "PBEsol": -4.42, "RPBE": -4.1}, {"member": "Cu in place of Ti, with one Ti vacancy", "r²SCAN": -1.45, "PBEsol": -1.48, "RPBE": -1.45}, {"member": "Ru in place of Ti, with one Ti vacancy", "r²SCAN": -1.86, "PBEsol": -1.75, "RPBE": -1.84}, {"member": "W in place of Ti, with one Ti vacancy", "r²SCAN": -1.18, "PBEsol": -0.98, "RPBE": -0.96}], "agreement": {"margin": 0.05, "PBEsol against r²SCAN": {"on_each_member's_sign": {"agree": 14, "disagree": 0}, "on_each_pair's_order": {"agree": 77, "disagree": 9, "too_close_to_tell": 5}, "mean_difference": -0.0271, "mean_absolute_difference_as_percent_of_the_mean_size": 9.9, "mean_absolute_difference_in_changes_between_members_as_percent_of_their_mean_size": 19.4}, "RPBE against r²SCAN": {"on_each_member's_sign": {"agree": 14, "disagree": 0}, "on_each_pair's_order": {"agree": 82, "disagree": 4, "too_close_to_tell": 5}, "mean_difference": 0.0621, "mean_absolute_difference_as_percent_of_the_mean_size": 9.1, "mean_absolute_difference_in_changes_between_members_as_percent_of_their_mean_size": 14.1}}}, {"quantity": "migration barrier in the easiest direction less the perfect crystal's, in eV", "methods_and_checks": [{"for": ["C in place of N, with one N vacancy", "the N vacancy", "O in place of N, with one N vacancy", "F in place of N, with one N vacancy", "Al in place of Ti, with one Ti vacancy", "Si in place of Ti, with one Ti vacancy", "Cl in place of N, with one N vacancy", "the Ti vacancy", "Cu in place of N, with one N vacancy", "Cu in place of Ti, with one Ti vacancy", "Ru in place of Ti, with one Ti vacancy", "W in place of Ti, with one Ti vacancy"], "about": "r²SCAN forms and saddles in the DFT code, from a learned potential's search, with the other methods as single points on those structures, scaled to their own lattices. They're at 0 K, with one defect in a small periodic cell. Each migration barrier counts from the lowest state in its own cell, so a boundary that binds the mover can have a higher one than the crystal and still carry more. A migration barrier leaves out the cost of forming the defect. No antisites were sought. Too few measurements could be compared to pass or fail our migration barriers in conducting compounds. The mean error of r²SCAN was 1.56 eV for 3 loosely measured activation energies of guests in films of TiN (205% of their size, with all of ours too high). Such measurements disagree widely, and a film may have open gaps between its grains."}, {"for": ["Fe in place of Ti, with one Ti vacancy", "Co in place of Ti, with one Ti vacancy"], "about": "r²SCAN forms and saddles in the DFT code, from a learned potential's search, with the other methods as single points on those structures, scaled to their own lattices. They're at 0 K, with one defect in a small periodic cell. Each migration barrier counts from the lowest state in its own cell, so a boundary that binds the mover can have a higher one than the crystal and still carry more. A migration barrier leaves out the cost of forming the defect. No antisites were sought. Too few measurements could be compared to pass or fail our migration barriers in conducting compounds. The mean error of r²SCAN was 1.56 eV for 3 loosely measured activation energies of guests in films of TiN (205% of their size, with all of ours too high). Such measurements disagree widely, and a film may have open gaps between its grains."}], "members": [{"member": "C in place of N, with one N vacancy", "r²SCAN": -1.18, "PBEsol": -1.12, "RPBE": -1.13}, {"member": "the N vacancy", "r²SCAN": -1.27, "PBEsol": -1.3, "RPBE": -1.19}, {"member": "O in place of N, with one N vacancy", "r²SCAN": -0.65, "PBEsol": -0.67, "RPBE": -0.7}, {"member": "F in place of N, with one N vacancy", "r²SCAN": -0.23, "PBEsol": -0.23, "RPBE": -0.23}, {"member": "Al in place of Ti, with one Ti vacancy", "r²SCAN": -1.16, "PBEsol": -1.25, "RPBE": -1.02}, {"member": "Si in place of Ti, with one Ti vacancy", "r²SCAN": -0.61, "PBEsol": -0.88, "RPBE": -0.43}, {"member": "Cl in place of N, with one N vacancy", "r²SCAN": -0.74, "PBEsol": -0.95, "RPBE": -0.77}, {"member": "the Ti vacancy", "r²SCAN": -1.56, "PBEsol": -1.67, "RPBE": -1.43}, {"member": "Fe in place of Ti, with one Ti vacancy", "r²SCAN": -0.3, "PBEsol": 0.0, "RPBE": -0.03}, {"member": "Co in place of Ti, with one Ti vacancy", "r²SCAN": -0.07, "PBEsol": 0.28, "RPBE": -0.01}, {"member": "Cu in place of N, with one N vacancy", "note": "For Cu in place of N, with one N vacancy, at the boundary: at its highest point along [1-30] the two sides have sheared by 0.4 Å, which one defect couldn't do to a wide boundary, so that barrier may depend on the cell's width.", "r²SCAN": 0.66, "PBEsol": 0.77, "RPBE": 0.77}, {"member": "Cu in place of Ti, with one Ti vacancy", "r²SCAN": 0.09, "PBEsol": 0.18, "RPBE": 0.02}, {"member": "Ru in place of Ti, with one Ti vacancy", "r²SCAN": -0.63, "PBEsol": -0.54, "RPBE": -0.44}, {"member": "W in place of Ti, with one Ti vacancy", "r²SCAN": -0.98, "PBEsol": -1.21, "RPBE": -1.09}], "agreement": {"margin": 0.05, "PBEsol against r²SCAN": {"on_each_member's_sign": {"agree": 12, "disagree": 1, "too_close_to_tell": 1}, "on_each_pair's_order": {"agree": 82, "disagree": 3, "too_close_to_tell": 6}, "mean_difference": 0.00286, "mean_absolute_difference_as_percent_of_the_mean_size": 19.3, "mean_absolute_difference_in_changes_between_members_as_percent_of_their_mean_size": 30.2}, "RPBE against r²SCAN": {"on_each_member's_sign": {"agree": 11, "disagree": 0, "too_close_to_tell": 3}, "on_each_pair's_order": {"agree": 81, "disagree": 2, "too_close_to_tell": 8}, "mean_difference": 0.0679, "mean_absolute_difference_as_percent_of_the_mean_size": 14.5, "mean_absolute_difference_in_changes_between_members_as_percent_of_their_mean_size": 18.6}}}, {"quantity": "activation energy of that mover's dilute flux in the easiest direction less the perfect crystal's, in eV (with the segregation energy counted)", "methods_and_checks": [{"for": ["C in place of N, with one N vacancy", "the N vacancy", "O in place of N, with one N vacancy", "F in place of N, with one N vacancy", "Al in place of Ti, with one Ti vacancy", "Si in place of Ti, with one Ti vacancy", "Cl in place of N, with one N vacancy", "the Ti vacancy", "Cu in place of N, with one N vacancy", "Ru in place of Ti, with one Ti vacancy", "W in place of Ti, with one Ti vacancy"], "about": "r²SCAN forms and saddles in the DFT code, from a learned potential's search, with the other methods as single points on those structures, scaled to their own lattices. They're at 0 K, with one defect in a small periodic cell. Each migration barrier counts from the lowest state in its own cell, so a boundary that binds the mover can have a higher one than the crystal and still carry more. A migration barrier leaves out the cost of forming the defect. No antisites were sought. Too few measurements could be compared to pass or fail our migration barriers in conducting compounds. The mean error of r²SCAN was 1.56 eV for 3 loosely measured activation energies of guests in films of TiN (205% of their size, with all of ours too high). Such measurements disagree widely, and a film may have open gaps between its grains."}, {"for": ["Fe in place of Ti, with one Ti vacancy", "Co in place of Ti, with one Ti vacancy"], "about": "r²SCAN forms and saddles in the DFT code, from a learned potential's search, with the other methods as single points on those structures, scaled to their own lattices. They're at 0 K, with one defect in a small periodic cell. Each migration barrier counts from the lowest state in its own cell, so a boundary that binds the mover can have a higher one than the crystal and still carry more. A migration barrier leaves out the cost of forming the defect. No antisites were sought. Too few measurements could be compared to pass or fail our migration barriers in conducting compounds. The mean error of r²SCAN was 1.56 eV for 3 loosely measured activation energies of guests in films of TiN (205% of their size, with all of ours too high). Such measurements disagree widely, and a film may have open gaps between its grains."}, {"for": ["Cu in place of Ti, with one Ti vacancy"], "about": "r²SCAN forms and saddles in the DFT code, from a learned potential's search, with the other methods as single points on those structures, scaled to their own lattices. They're at 0 K, with one defect in a small periodic cell. Each migration barrier counts from the lowest state in its own cell, so a boundary that binds the mover can have a higher one than the crystal and still carry more. A migration barrier leaves out the cost of forming the defect. No antisites were sought. Too few measurements could be compared to pass or fail our migration barriers in conducting compounds. The mean error of r²SCAN was 1.56 eV for 3 loosely measured activation energies of guests in films of TiN (205% of their size, with all of ours too high). Such measurements disagree widely, and a film may have open gaps between its grains. The perfect crystal's energy, from which a segregation energy counts, is corrected to a cell of 432 sites, by r²SCAN's change there, in every method. "}], "members": [{"member": "C in place of N, with one N vacancy", "r²SCAN": -1.69, "PBEsol": -1.59, "RPBE": -1.51}, {"member": "the N vacancy", "r²SCAN": -1.63, "PBEsol": -1.67, "RPBE": -1.48}, {"member": "O in place of N, with one N vacancy", "r²SCAN": -1.65, "PBEsol": -1.71, "RPBE": -1.6}, {"member": "F in place of N, with one N vacancy", "r²SCAN": -2.12, "PBEsol": -2.15, "RPBE": -1.98}, {"member": "Al in place of Ti, with one Ti vacancy", "r²SCAN": -1.37, "PBEsol": -1.49, "RPBE": -1.2}, {"member": "Si in place of Ti, with one Ti vacancy", "r²SCAN": -1.84, "PBEsol": -1.75, "RPBE": -1.58}, {"member": "Cl in place of N, with one N vacancy", "r²SCAN": -3.86, "PBEsol": -4.01, "RPBE": -3.67}, {"member": "the Ti vacancy", "r²SCAN": -1.88, "PBEsol": -2.01, "RPBE": -1.71}, {"member": "Fe in place of Ti, with one Ti vacancy", "r²SCAN": -1.35, "PBEsol": -1.33, "RPBE": -1.15}, {"member": "Co in place of Ti, with one Ti vacancy", "r²SCAN": -1.06, "PBEsol": -1.41, "RPBE": -1.38}, {"member": "Cu in place of N, with one N vacancy", "note": "For Cu in place of N, with one N vacancy, at the boundary: at its highest point along [1-30] the two sides have sheared by 0.4 Å, which one defect couldn't do to a wide boundary, so that barrier may depend on the cell's width.", "r²SCAN": -3.75, "PBEsol": -3.65, "RPBE": -3.34}, {"member": "Cu in place of Ti, with one Ti vacancy", "r²SCAN": -1.35, "PBEsol": -1.3, "RPBE": -1.43}, {"member": "Ru in place of Ti, with one Ti vacancy", "r²SCAN": -2.49, "PBEsol": -2.29, "RPBE": -2.29}, {"member": "W in place of Ti, with one Ti vacancy", "r²SCAN": -2.17, "PBEsol": -2.19, "RPBE": -2.05}], "agreement": {"margin": 0.05, "PBEsol against r²SCAN": {"on_each_member's_sign": {"agree": 14, "disagree": 0}, "on_each_pair's_order": {"agree": 80, "disagree": 3, "too_close_to_tell": 8}, "mean_difference": -0.0243, "mean_absolute_difference_as_percent_of_the_mean_size": 5.2, "mean_absolute_difference_in_changes_between_members_as_percent_of_their_mean_size": 17.3}, "RPBE against r²SCAN": {"on_each_member's_sign": {"agree": 14, "disagree": 0}, "on_each_pair's_order": {"agree": 78, "disagree": 2, "too_close_to_tell": 11}, "mean_difference": 0.131, "mean_absolute_difference_as_percent_of_the_mean_size": 9.4, "mean_absolute_difference_in_changes_between_members_as_percent_of_their_mean_size": 18.9}}}]}